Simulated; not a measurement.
{"film": "amorphous Ga–Zn oxide (Ga:Zn = 1:2)", "defect": "an oxygen vacancy", "series": "Oxygen vacancies in amorphous Ga–Zn oxide (Ga:Zn = 1:2), from site to site", "method": "Plane-wave PAW DFT in our DFT code, at the one k-point (¼, ¼, ¼) and at the film's own fixed lattice. r²SCAN found the structures, with the middle of a smooth cutoff at 330 eV in the searches and then at 540 eV. HSE06, DD-PBE0 and HISS are single points at those structures, at 510 eV. DD-PBE0 has 1/ε∞ = 0.302 of exact exchange, by the film's calculated ε∞, and HISS is a double range-separated hybrid. An even number of electrons was relaxed without spin, and then tested for a lower magnetic state in r²SCAN, but in the hybrids only at saddles with a narrow gap. \"HSE06, relaxed\" is no single point, but has each structure converged again in HSE06. At each charge DFT relaxed starting structures about the site, and for a full shell that stayed there a learned potential proposed more. The lowest form at the site was taken, which needn't be the lowest in the cell. Where hops were searched, it then settled, step by step, into any lower minimum that it reaches with its electrons kept, either over less than 0.2 eV or, if that minimum is no hop away, by a way no higher than its lowest hop. Values are for the settled form unless they say otherwise. A vacancy lies at that O site of the perfect film which is left over when all O are matched to those by the least movement, so it can move while trapped electrons stay on some of the same metals. An ionised one often settles at another site, and its main level then includes that move. Annealing, which wasn't done, would let an ionised one find lower sites and the glass close up further about it, and so raise its levels. A hop moves an O or H by over 1.5 Å to another site, or changes what an H is bonded to. It keeps any trapped electrons at every minimum and saddle on its way, and in r²SCAN has a barrier back of at least 0.15 eV. Its barrier is r²SCAN's highest saddle over the start, with no zero-point energy or correction for images. Where it has several, those within 0.1 eV of that one were tested too, and some lower ones, as where its prefactor is large. Its rate adds the waiting time over any of them that lengthens the wait by a quarter or more in some method. An untested one may still be the slowest. A rate is along that one way, and counts no time in any minimum but the start. A hop's end may fall further. A single hop may be undone, so these aren't the activation energies of diffusion. Climbing-image nudged elastic bands (NEBs) ran towards the likeliest neighbouring minima. A saddle was sought at each hump, and any that converged was relaxed down both sides, until saddles, or NEBs with no hump, joined the two ends, or a few rounds had run. The lowest hops found are given, with each sort of end in turn. Rates are from harmonic transition-state theory with quantum modes and no thermal expansion, times Skodje and Truhlar's tunnelling factor for a parabolic barrier. A prefactor is one saddle's rate divided by exp(−barrier/kT), so it includes the zero-point energy, which the barrier leaves out. Every method's rate has r²SCAN's prefactor, in which any other mode within 15 cm⁻¹ of zero counts as 15. The modes are the whole cell's, at the lower cutoff. Structures and charges are r²SCAN's. In, Ga and Zn count as bonded to O within 2.65, 2.35 and 2.5 Å, and to H within 2.45, 2.2 and 2.25. A bond to O is broken or made if it passes that by 0.15 Å on both sides. Coordinates are in Å from the O, the vacant site, the H or the middle of two H.", "film's_making": "The film is modelled by 7 cubic, periodic and stoichiometric cells of 156 atoms, with no surface and no hydrogen of their own. A learned potential cooled each from a melt, at 30 K/ps from 1,900 to 700 K, at no pressure. Most compositions were cooled more slowly, but those like this one then tend to crystallise. 1 more of this film's cells was dropped for beginning to crystallise. r²SCAN relaxed the cells to zero pressure, though a cube keeps a shear stress of about 1 GPa, and aged them: it put a vacancy (neutral, and +2) or a proton at each O, or a hydride beside each metal atom, relaxed, undid that and relaxed again, and kept any form that was over 0.04 eV lower with no O–O or metal–metal bond. A wider search can still find lower ones. A sputtered or ALD film isn't made so, and its structure may differ.", "known_errors": "At 34 sites r²SCAN's search was repeated with twice the effort and another seed. Of their 50 lowest barriers, 37 stayed within 0.05 eV. The rest moved by a median of 24%, and three several-fold, mostly as the defect began in another form. At the full cutoff and with opposite finite differences, 12 hops' r²SCAN prefactors moved by 0.08 of a decade (root mean square; 20%), but the harmonic approximation itself wasn't tested. Converged again in cells eight times as large, in r²SCAN at the lower cutoff, 61 barriers moved by 0.10 eV (root mean square; 12% of their mean), and most where the defect rearranges the film widely. Nine more had saddles whose filled level lay over r²SCAN's conduction edge or within 0.3 eV of it, and at least four of those ionised. Even with their electrons kept at the defect, the nine fell by 25% on average (17% in HSE06 at those structures), and two by over 75%. At the same structures, 31 r²SCAN barriers differed in VASP by 0.05 eV (root mean square; 6%). Against the RPA at the same structures, 36 barriers of defects with H were on average 12% lower in r²SCAN, and 7 to 8% in HSE06 and DD-PBE0, while HISS's scattered by 12%. For 24 of bare vacancies, the root mean square difference was 5% in HSE06 and DD-PBE0, 10% in r²SCAN and 14% in HISS. ", "lab_check": "We found no measured barrier or rate that is known to be this defect's, so these values are unchecked. Models of films' anneals and transistors' drift that were built on like calculations have missed their tests against measurements.", "cell": {"atoms": "Ga24 Zn48 O84", "side_Å": 12.67, "film's_density_g/cm³": 5.14}, "site": "cell 5, site 126 (GaZn2), an O that was chosen at random, apart from its cell's others", "charges": [{"charge": "+2", "start": {"vacant_O_site_in_the_perfect_film,_which_isn't_the_chosen_one": {"its_metals_(and_how_many_O_each_has)": "Ga at 1.84 Å (4 O), Ga at 1.85 Å (4 O), Ga at 2.08 Å (5 O)", "Bader_charge_e": -1.31, "electron's_potential_energy_over_the_mean_at_O_eV": 0.14}}, "search": "17 relaxations at neighbouring places, 56 NEBs and 71 saddles, after pooling with another search in this cell", "hops": [{"hop": "the vacancy moves", "saddles_on_the_way": 4, "at_the_highest": "a rearrangement on the way", "film's_change": {"furthest_move": "O by 2.15 Å", "move_over_0.5_Å": "5 O, 3 Ga and 6 Zn", "bonds_broken": "3 Ga–O and 5 Zn–O", "bonds_made": "4 Ga–O and 4 Zn–O"}, "saddle": {"its_unstable_mode_moves_most": "O", "moving_O's_metals": "Ga at 1.77 Å (4 O), Zn at 1.89 Å (4 O)", "atoms_within_3.5_Å_of_the_moving_O_xyz": "O 0.00 0.00 0.00; Ga 1.69 -0.48 -0.26; Zn -0.75 1.23 1.24; Zn 0.18 -2.23 1.72; O -2.50 0.25 1.41; O 1.88 -2.03 0.85; Ga -1.61 1.89 -1.70; O 2.18 -0.98 -2.01; O -1.45 2.76 -0.12; O 3.15 0.54 0.19; Zn -1.05 -2.49 -1.78; O -3.02 0.80 -1.56", "imaginary_wavenumber_cm⁻¹": 132}, "end": {"metals_about_the_emptied_site": "GaZn2"}, "end_over_the_start_eV": {"r²SCAN": 0.3, "HSE06": 0.32, "DD-PBE0": 0.3, "HISS": 0.21, "HSE06, relaxed": 0.32}, "barrier_eV": {"r²SCAN": 0.81, "HSE06": 0.82, "DD-PBE0": 0.81, "HISS": 0.79, "HSE06, relaxed": 0.82}, "barrier's_range_across_methods": {"eV": 0.04, "percent_of_their_mean": 4}, "zero-point_change_eV": 0.01, "other_saddles_that_slow_it": [{"over_r²SCAN's_highest_eV": {"r²SCAN": -0.02, "HSE06": 0.0, "DD-PBE0": -0.01, "HISS": -0.06}, "imaginary_wavenumber_cm⁻¹": 131, "zero-point_change_eV": 0.04, "prefactor_THz": {"100 °C": 0.3, "250 °C": 0.37, "400 °C": 0.4}}], "rates": {"100 °C": {"prefactor_THz": 15.0, "log10_of_the_rate_per_second": {"r²SCAN": 0.8, "HSE06": 0.4, "DD-PBE0": 0.6, "HISS": 1.7, "HSE06, relaxed": 0.4}, "range_in_decades": 1.3}, "250 °C": {"prefactor_THz": 17.0, "log10_of_the_rate_per_second": {"r²SCAN": 4.0, "HSE06": 3.7, "DD-PBE0": 3.8, "HISS": 4.6, "HSE06, relaxed": 3.7}, "range_in_decades": 0.9}, "400 °C": {"prefactor_THz": 18.0, "log10_of_the_rate_per_second": {"r²SCAN": 5.7, "HSE06": 5.5, "DD-PBE0": 5.6, "HISS": 6.2, "HSE06, relaxed": 5.5}, "range_in_decades": 0.7}}, "notes": ["Its rates count the other saddle given too, while the barrier and the prefactor beside them are those of r²SCAN's highest alone. A height over it is from single points at both saddles, as the search left them, with spin tested only at a narrow gap. Relaxed HSE06 takes HSE06's."]}, {"hop": "the vacancy moves", "saddles_on_the_way": 5, "film's_change": {"furthest_move": "Ga by 2.13 Å", "move_over_0.5_Å": "5 Ga, 15 O and 6 Zn", "bonds_broken": "4 Ga–O and 5 Zn–O", "bonds_made": "5 Ga–O and 5 Zn–O"}, "saddle": {"its_unstable_mode_moves_most": "Ga", "moving_O's_metals": "Ga at 1.78 Å (4 O), Ga at 1.80 Å (4 O)", "atoms_within_3.5_Å_of_the_moving_O_xyz": "O 0.00 0.00 0.00; Ga 0.91 0.17 -1.52; Ga 0.49 -0.35 1.70; O -0.43 0.14 -2.76; O -0.99 -0.22 2.72; O 1.98 0.68 2.08; O -0.36 -3.00 0.04; Ga -2.47 1.74 0.11; O 2.12 1.55 -1.62; O 0.93 -2.01 2.52; Zn -2.22 -2.58 0.01; O 2.15 -1.16 -2.42; O -2.65 -1.61 -1.54; O -1.98 2.48 -1.44", "imaginary_wavenumber_cm⁻¹": 70}, "end": {"metals_about_the_emptied_site": "Ga3"}, "end_over_the_start_eV": {"r²SCAN": 1.28, "HSE06": 1.32, "DD-PBE0": 1.33, "HISS": 1.32, "HSE06, relaxed": 1.31}, "barrier_eV": {"r²SCAN": 1.71, "HSE06": 1.71, "DD-PBE0": 1.7, "HISS": 1.65, "HSE06, relaxed": 1.71}, "barrier's_range_across_methods": {"eV": 0.06, "percent_of_their_mean": 4}, "zero-point_change_eV": 0.04, "rates": {"100 °C": {"prefactor_THz": 1.7, "log10_of_the_rate_per_second": {"r²SCAN": -10.8, "HSE06": -10.8, "DD-PBE0": -10.8, "HISS": -10.0, "HSE06, relaxed": -10.8}, "range_in_decades": 0.8}, "250 °C": {"prefactor_THz": 2.3, "log10_of_the_rate_per_second": {"r²SCAN": -4.1, "HSE06": -4.1, "DD-PBE0": -4.0, "HISS": -3.5, "HSE06, relaxed": -4.1}, "range_in_decades": 0.6}, "400 °C": {"prefactor_THz": 2.6, "log10_of_the_rate_per_second": {"r²SCAN": -0.3, "HSE06": -0.4, "DD-PBE0": -0.3, "HISS": 0.1, "HSE06, relaxed": -0.4}, "range_in_decades": 0.4}}}, {"hop": "the vacancy moves", "saddles_on_the_way": 7, "at_the_highest": "a rearrangement on the way", "film's_change": {"furthest_move": "O by 2.31 Å", "move_over_0.5_Å": "7 O, 4 Ga and 4 Zn", "bonds_broken": "5 Ga–O and 5 Zn–O", "bonds_made": "5 Ga–O and 3 Zn–O"}, "saddle": {"its_unstable_mode_moves_most": "O", "moving_O's_metals": "Ga at 1.78 Å (4 O), Zn at 1.94 Å (4 O)", "atoms_within_3.5_Å_of_the_moving_O_xyz": "O 0.00 0.00 0.00; Ga 1.70 -0.46 -0.25; Zn -0.83 1.20 1.29; Ga -1.03 1.42 -1.59; Zn 0.08 -2.13 1.59; O 1.92 -1.94 0.93; O -2.52 0.17 1.41; O -1.38 2.60 -0.11; O -2.58 0.39 -1.41; O 0.72 2.01 -2.17; O 2.11 -0.78 -2.06; O 3.21 0.51 0.15", "imaginary_wavenumber_cm⁻¹": 145}, "end": {"metals_about_the_emptied_site": "GaZn2"}, "end_over_the_start_eV": {"r²SCAN": 2.14, "HSE06": 2.22, "DD-PBE0": 2.23, "HISS": 2.18, "HSE06, relaxed": 2.22}, "barrier_eV": {"r²SCAN": 2.5, "HSE06": 2.63, "DD-PBE0": 2.68, "HISS": 2.69, "HSE06, relaxed": 2.63}, "barrier's_range_across_methods": {"eV": 0.19, "percent_of_their_mean": 7}, "zero-point_change_eV": 0.01, "other_saddles_that_slow_it": [{"over_r²SCAN's_highest_eV": {"r²SCAN": -0.02, "HSE06": -0.03, "DD-PBE0": -0.04, "HISS": -0.07}, "imaginary_wavenumber_cm⁻¹": 166, "zero-point_change_eV": 0.02, "prefactor_THz": {"100 °C": 3.7, "250 °C": 4.7, "400 °C": 5.2}}], "rates": {"100 °C": {"prefactor_THz": 7.6, "log10_of_the_rate_per_second": {"r²SCAN": -21.3, "HSE06": -22.9, "DD-PBE0": -23.5, "HISS": -23.6, "HSE06, relaxed": -22.9}, "range_in_decades": 2.3}, "250 °C": {"prefactor_THz": 9.1, "log10_of_the_rate_per_second": {"r²SCAN": -11.5, "HSE06": -12.7, "DD-PBE0": -13.1, "HISS": -13.1, "HSE06, relaxed": -12.7}, "range_in_decades": 1.6}, "400 °C": {"prefactor_THz": 9.8, "log10_of_the_rate_per_second": {"r²SCAN": -6.1, "HSE06": -7.0, "DD-PBE0": -7.3, "HISS": -7.3, "HSE06, relaxed": -7.1}, "range_in_decades": 1.2}}, "notes": ["Its rates count the other saddle given too, while the barrier and the prefactor beside them are those of r²SCAN's highest alone. A height over it is from single points at both saddles, as the search left them, with spin tested only at a narrow gap. Relaxed HSE06 takes HSE06's."]}]}, {"charge": "0", "start": {"vacant_O_site_in_the_perfect_film": {"its_metals_(and_how_many_O_each_has)": "Ga at 1.81 Å (5 O), Zn at 1.92 Å (4 O), Zn at 1.95 Å (4 O)", "Bader_charge_e": -1.29, "electron's_potential_energy_over_the_mean_at_O_eV": 0.66}, "trapped_electrons": {"of_the_highest_filled_level": "Zn with 2 O has 21% (and gains 0.57 e), Ga with 4 O has 17% (and gains 0.61 e)", "closest_of_those_metals": "Zn–Ga at 2.47 Å, against 3.30 in the perfect film"}}, "search": "12 relaxations at neighbouring places, 14 NEBs and 15 saddles", "ionising": "It can give electrons to the conduction band. In r²SCAN the lowest such way found has its top 0.60 eV over the start. That is only an upper bound, and has no rate, since the band lies well over its true edge at this k-point. That way is lower than any hop that was found at this charge, so in r²SCAN it would probably ionise first.", "hops": [{"hop": "the vacancy moves", "saddles_on_the_way": 1, "film's_change": {"furthest_move": "O by 2.52 Å", "move_over_0.5_Å": "3 O, 4 Zn and 1 Ga", "bonds_broken": "1 Ga–O and 3 Zn–O", "bonds_made": "1 Ga–O and 2 Zn–O"}, "saddle": {"its_unstable_mode_moves_most": "O", "moving_O's_metals": "Ga at 1.84 Å (4 O), Zn at 1.93 Å (4 O), Ga at 2.27 Å (5 O)", "atoms_within_3.5_Å_of_the_moving_O_xyz": "O 0.00 0.00 0.00; Ga 0.07 1.75 -0.56; Zn -0.23 -1.83 -0.57; Ga 2.10 -0.05 0.85; Zn 0.38 0.63 2.51; O 1.92 1.72 -0.45; O -1.57 0.25 2.45; O -0.54 -1.53 -2.45; O -0.73 2.84 0.74; O -1.59 -2.57 0.65; O 2.86 -0.80 -0.90; Zn -2.11 1.89 1.68; Ga 2.65 0.78 -1.85; Zn -2.56 -1.34 1.81; O -0.29 2.63 -2.17", "imaginary_wavenumber_cm⁻¹": 82}, "end": {"trapped_electrons": {"of_the_highest_filled_level": "Zn with 3 O has 19% (and gains 0.58 e), Zn with 3 O has 12% (and gains 0.29 e), Ga with 4 O has 7% (and gains 0.28 e)", "closest_of_those_metals": "Zn–Zn at 2.61 Å, against 3.51 in the perfect film"}, "metals_about_the_emptied_site": "GaZn2"}, "end_over_the_start_eV": {"r²SCAN": 1.61, "HSE06": 1.73, "DD-PBE0": 1.79, "HISS": 1.96, "HSE06, relaxed": 1.73}, "barrier_eV": {"r²SCAN": 1.77, "HSE06": 1.88, "DD-PBE0": 1.94, "HISS": 2.06, "HSE06, relaxed": 1.89}, "barrier's_range_across_methods": {"eV": 0.29, "percent_of_their_mean": 15}, "zero-point_change_eV": -0.02, "rates": {"100 °C": {"prefactor_THz": 16.0, "log10_of_the_rate_per_second": {"r²SCAN": -10.6, "HSE06": -12.2, "DD-PBE0": -13.1, "HISS": -14.6, "HSE06, relaxed": -12.3}, "range_in_decades": 3.9}, "250 °C": {"prefactor_THz": 15.0, "log10_of_the_rate_per_second": {"r²SCAN": -3.8, "HSE06": -5.0, "DD-PBE0": -5.5, "HISS": -6.6, "HSE06, relaxed": -5.0}, "range_in_decades": 2.8}, "400 °C": {"prefactor_THz": 15.0, "log10_of_the_rate_per_second": {"r²SCAN": 0.0, "HSE06": -0.9, "DD-PBE0": -1.4, "HISS": -2.2, "HSE06, relaxed": -1.0}, "range_in_decades": 2.2}}}]}], "note_on_the_runs": "A run of rough relaxations has up to four, with the time of all and the steps of the longest.", "run_times": ["rough r²SCAN relaxations of a search, in our DFT code, 9 runs (155 atoms): 314 to 941 s each on 4 vCPUs (AMD EPYC, AMD EPYC 9755, Intel Xeon).", "rough r²SCAN bands, with their saddles and descents, in our DFT code, 54 runs (155 atoms): 109 to 2,845 s each on 8 vCPUs (AMD EPYC, AMD EPYC 9755, Intel Xeon).", "rough r²SCAN bands, with their saddles and descents, in our DFT code, 16 runs (155 atoms): 309 to 4,309 s each on 4 vCPUs (AMD EPYC, Intel Xeon).", "a rough r²SCAN saddle and its descents, in our DFT code, 3 runs (155 atoms): 232 to 295 s each on 4 vCPUs (AMD EPYC).", "r²SCAN saddle search and single point, in our DFT code, 4 runs (155 atoms): 168 to 234 s each on 8 vCPUs (AMD EPYC).", "single points in HSE06, DD-PBE0, HISS, with the search for lower states, in our DFT code, 8 runs (155 atoms): 35 to 100 s each on one H100.", "HSE06 saddle search and single point, in our DFT code, 4 runs (155 atoms): 21 to 32 s each on one H100.", "r²SCAN relaxation and single point, in our DFT code, 5 runs (155 atoms): 166 to 318 s each on 8 vCPUs (AMD EPYC, Intel Xeon).", "HSE06 relaxation and single point, in our DFT code, 4 runs (155 atoms): 19 to 29 s each on one H100.", "the whole cell's rough r²SCAN force constants, by finite differences, in our DFT code, 8 runs (155 atoms): 141 to 206 s each on one H100.", "single points in r²SCAN, HSE06, DD-PBE0, HISS, with the search for lower states, in our DFT code, 4 runs (155 atoms): 41 to 47 s each on one H100."]}